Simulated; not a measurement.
{"material": "Pm-3m LaPb₃(100) on P4₂/mnm Bi₂MgO₆(100)", "family": "metals on semiconductors and insulators", "design": {"substrate": "Bi2MgO6", "film": "LaPb3", "fit": 1}, "method": "One abrupt interface between two stoichiometric slabs in vacuum, at 0 K, with the film strained to the substrate. Each crystal was relaxed beforehand in r²SCAN+rVV10 in VASP. The learned potential PET-MAD ranked its faces and endings, and with D3 chose the arrangement, and but for a ferromagnet set the film's thinning and inner displacements and each slab's far face, which DFT holds as they are. r²SCAN+rVV10 in our DFT code (PAW, 480 eV, dipole correction) relaxed up to 6 Å on each side of the interface, and the same atoms of each slab alone, for up to three pairs of endings. The values are those of the pair with the highest work of separation less what its two cuts cost in the potential. Band edges are those of the unstrained bulk crystals in HSE06, plus any spin–orbit shift from r²SCAN in VASP, lined up by the atoms' potentials in each slab's middle, and followed to the interface along any field there.", "check_against_measurements": {"summary": "The barriers were compared with published measurements on 249 pairs, whatever face was measured and with a pair's two barriers related by its measured gap, and were 0.45 eV off for electrons and 0.53 for holes (root mean square), with the largest misses on wide gaps. Their differences between two substrates under one metal beat predicting none, though for electrons only narrowly without the gaps of over 5 eV, but those between two metals on one substrate didn't: they were 0.44 eV off against 0.38, though 70% of those measured at 0.2 eV or more had the right sign. The works were compared with those of 62 pairs, mostly from liquid drops on ceramics or glass and then raised by 28% (the median by which the solid metals' calculated surface energies exceed their liquids' measured surface tensions), and were 0.76 J/m² too high on average, most of all on nitrides, SiC and diamond, and their differences were worse than predicting none (1.04 against 0.54 J/m²). The dipole is unchecked. Where two metals' barriers were calculated to differ by 0.65 eV or more, the measured difference was typically a third of that, so a ranking of metals is the calculation's, and may not hold in real contacts. The 25 electron barriers that were calculated at 0.6 eV or less, with 1.5 eV or more for holes, were 0.5 eV too low on average. About a fifth of the library was added after this comparison: most of its magnets, ordered alloys and semimetals, every crystal of over 24 atoms, and those with Pr, Nd or a noble gas. Eleven electron barriers with those metals, seven of them Cr's, were then 0.77 eV off, or 0.43 without Cr on BN, which was 2.2 eV too low. Three more were stopped unfinished.", "properties": {"electron barrier": {"bar": "missed, with an error in a change of substrate of 0.63 eV, against a bar of 0.40 and 1.31 for predicting no change", "least_change_taken_as_resolved": "0.65 eV"}, "hole barrier": {"bar": "missed, with an error in a change of substrate of 0.80 eV, against a bar of 0.40 and 1.71 for predicting no change", "least_change_taken_as_resolved": "0.8 eV"}}, "failed": {"a barrier's change between two metals on one substrate": "an error of 0.44 eV, against a bar of 0.40 and 0.38 for predicting no change", "work of separation": "an error in a change of 1.04 J/m², against a bar of 0.45 and 0.54 for predicting no change"}}, "warnings": ["Spin–orbit coupling may close or invert Bi₂MgO₆'s gap, which these edges don't allow for, so they may be out by a few tenths of an eV.", "Nothing tests whether the two crystals would react, or whether this interface could be grown. Other faces, endings or oxygen contents can give very different values."], "caution": "Some of these results are doubtful; see the notes after them.", "substrate": {"formula": "Bi2MgO6", "space_group": "P4_2/mnm", "lattice_lengths_A": [4.826, 4.826, 9.764], "face": "(100)", "cells_in_the_ending": 1, "outer_planes_before_relaxing": "O₃, Bi₂Mg at 1.0 Å, O₃ at 1.9 Å, O₃ at 2.4 Å", "hse06_gap_eV": 1.07, "spin_orbit_coupling_included": true, "bare_ionisation_energy_eV": 8.95, "bare_electron_affinity_eV": 7.88}, "film": {"formula": "LaPb3", "space_group": "Pm-3m", "lattice_lengths_A": [4.921, 4.921, 4.921], "face": "(100)", "cells_in_the_ending": 1, "outer_planes_before_relaxing": "LaPb, Pb₂ at 2.5 Å", "bare_work_function_eV": 3.4}, "fit": "2 cells of LaPb₃(100) on 1 of Bi₂MgO₆(100), with [010] along [010], in 47.1 Å² and 114 atoms; the film is strained by −0.8% and −1.9% in the plane and +2.1% along its normal", "values": {"electron_barrier_eV": -1.1, "hole_barrier_eV": 2.16, "work_of_separation_J_per_m2": 3.9, "shortest_distance_across_A": 2.19, "interface_dipole_eV": -3.38}, "standard_errors": {"electron_barrier_eV": 1.1, "hole_barrier_eV": 1.1}, "definitions": {"electron_barrier_eV": "The substrate's conduction edge less the Fermi level.", "hole_barrier_eV": "The Fermi level less the substrate's valence edge.", "work_of_separation_J_per_m2": "The energy to part the interface into two relaxed slabs, with the film still strained.", "shortest_distance_across_A": "The shortest distance between an atom of the substrate and one of the film.", "interface_dipole_eV": "How far joining raises the film's levels against the substrate's, from where a common vacuum level puts them.", "standard_errors": "Rough allowances for tied endings, a field in a slab or charge in r²SCAN's bands. They aren't statistical, and leave out the method's own error."}, "search": ["the learned potential PET-MAD, with D3's dispersion, relaxed 32 placings of 4 pairs of endings, and has a work of separation of 3.93 J/m² for this one", "Bi₂MgO₆ ends, before relaxing and in one cell of its face, in O₃, Bi₂Mg at 1.0 Å, O₃ at 1.9 Å, O₃ at 2.4 Å", "LaPb₃ ends, before relaxing and in one cell of its face, in LaPb, Pb₂ at 2.5 Å"], "other_endings": [], "bonding": "shortest distance across 2.19 Å (La–O, the film's atom first); contacts within 1.17 times their covalent radii and 0.7 Å of both atoms' shortest: La–O 8.5 per nm² at 2.19–2.21 Å, Pb–O 4.2 per nm² at 2.40 Å", "structure": {"cell_A": [[4.826, 0.0, 0.0], [0.0, 9.764, 0.0], [0.0, 0.0, 51.84]], "symbols": "O O O Bi Bi Mg O O O O O O Bi Bi Mg O O O O O O Bi Bi Mg O O O O O O Bi Bi Mg O O O O O O Bi Bi Mg O O O O O O Bi Bi Mg O O O O O O Bi Bi Mg O O O O O O Bi Bi Mg O O O O O O Bi Bi Mg O O O O O O Bi Bi Mg O O O Pb Pb La Pb Pb Pb La Pb Pb Pb La Pb Pb Pb La Pb Pb Pb La Pb Pb Pb La Pb", "substrate_atoms": 90, "positions_from_the_learned_potential_A": [[3.23, 0.0, 6.51], [3.11, 6.55, 6.54], [3.1, 3.22, 6.54], [2.49, 1.66, 7.59], [2.49, 8.11, 7.59], [2.48, 4.88, 7.57], [1.35, 3.26, 8.44], [1.35, 6.51, 8.44], [1.33, 9.76, 8.36], [3.82, 4.88, 9.09], [3.85, 8.18, 9.13], [3.85, 1.59, 9.13], [4.82, 6.51, 10.02], [4.82, 3.25, 10.02], [0.0, 0.0, 10.02], [0.95, 1.61, 10.91], [0.95, 8.16, 10.91], [0.96, 4.88, 10.96], [3.37, 9.76, 11.49], [3.35, 6.5, 11.5], [3.35, 3.26, 11.5], [2.41, 1.63, 12.43], [2.41, 8.14, 12.43], [2.41, 4.88, 12.43], [1.49, 3.27, 13.36], [1.49, 6.49, 13.36], [1.46, 0.0, 13.39], [3.87, 4.88, 13.89], [3.9, 8.15, 13.92], [3.9, 1.61, 13.92], [0.0, 6.51, 14.85], [0.0, 3.25, 14.85], [0.0, 0.0, 14.85], [0.93, 1.61, 15.77], [0.93, 8.15, 15.77], [0.95, 4.88, 15.8], [3.37, 0.0, 16.3], [3.34, 6.49, 16.33], [3.34, 3.27, 16.33], [2.41, 1.63, 17.26], [2.41, 8.14, 17.26], [2.41, 4.88, 17.26], [1.49, 3.27, 18.19], [1.49, 6.49, 18.19], [1.46, 0.0, 18.21], [3.87, 4.88, 18.72], [3.9, 8.15, 18.74], [3.9, 1.61, 18.74], [0.0, 6.51, 19.67], [0.0, 3.25, 19.67], [0.0, 0.0, 19.67], [0.93, 1.61, 20.6], [0.93, 8.15, 20.6], [0.95, 4.88, 20.63], [3.37, 0.0, 21.13], [3.34, 6.49, 21.16], [3.34, 3.27, 21.16], [2.41, 1.63, 22.08], [2.41, 8.14, 22.08], [2.41, 4.88, 22.08], [1.49, 3.27, 23.01], [1.49, 6.49, 23.01], [1.46, 0.0, 23.04], [3.87, 4.88, 23.54], [3.9, 8.15, 23.57], [3.9, 1.61, 23.57], [0.0, 6.51, 24.5], [0.0, 3.25, 24.5], [0.0, 0.0, 24.5], [0.83, 1.62, 25.57], [0.83, 8.14, 25.57], [0.89, 4.88, 25.54], [3.34, 9.76, 25.93], [3.28, 6.51, 25.98], [3.28, 3.26, 25.98], [2.44, 1.62, 26.9], [2.44, 8.14, 26.9], [2.38, 4.88, 26.89], [1.65, 3.21, 28.13], [1.65, 6.56, 28.13], [1.58, 9.76, 27.95], [4.02, 4.89, 28.04], [3.93, 8.26, 28.46], [3.93, 1.5, 28.46], [4.69, 6.5, 29.22], [4.69, 3.27, 29.21], [0.21, 9.76, 29.31], [0.79, 1.42, 30.82], [0.82, 8.34, 30.81], [2.04, 4.87, 31.11], [2.11, 4.87, 45.33], [4.52, 7.31, 45.32], [2.11, 7.31, 42.51], [4.52, 4.87, 43.04], [2.11, 4.87, 40.14], [4.53, 7.31, 40.14], [2.11, 7.31, 37.63], [4.53, 4.87, 37.63], [2.1, 4.87, 35.16], [4.48, 7.4, 35.02], [2.09, 6.93, 31.92], [4.53, 4.87, 33.13], [2.11, 9.76, 45.33], [4.52, 2.43, 45.32], [2.11, 2.43, 42.51], [4.52, 9.75, 43.04], [2.11, 9.75, 40.14], [4.53, 2.43, 40.14], [2.11, 2.43, 37.63], [4.53, 9.75, 37.63], [2.02, 9.75, 34.84], [4.48, 2.33, 35.01], [2.1, 2.82, 31.9], [4.67, 9.76, 32.46]], "relaxed_positions_A": [[3.23, 0.0, 6.51], [3.11, 6.55, 6.54], [3.1, 3.22, 6.54], [2.49, 1.66, 7.59], [2.49, 8.11, 7.59], [2.48, 4.88, 7.57], [1.35, 3.26, 8.44], [1.35, 6.51, 8.44], [1.33, 9.76, 8.36], [3.82, 4.88, 9.09], [3.85, 8.18, 9.13], [3.85, 1.59, 9.13], [4.82, 6.51, 10.02], [4.82, 3.25, 10.02], [0.0, 0.0, 10.02], [0.95, 1.61, 10.91], [0.95, 8.16, 10.91], [0.96, 4.88, 10.96], [3.37, 9.76, 11.49], [3.35, 6.5, 11.5], [3.35, 3.26, 11.5], [2.41, 1.63, 12.43], [2.41, 8.14, 12.43], [2.41, 4.88, 12.43], [1.49, 3.27, 13.36], [1.49, 6.49, 13.36], [1.46, 0.0, 13.39], [3.87, 4.88, 13.89], [3.9, 8.15, 13.92], [3.9, 1.61, 13.92], [0.0, 6.51, 14.85], [0.0, 3.25, 14.85], [0.0, 0.0, 14.85], [0.93, 1.61, 15.77], [0.93, 8.15, 15.77], [0.95, 4.88, 15.8], [3.37, 0.0, 16.3], [3.34, 6.49, 16.33], [3.34, 3.27, 16.33], [2.41, 1.63, 17.26], [2.41, 8.14, 17.26], [2.41, 4.88, 17.26], [1.49, 3.27, 18.19], [1.49, 6.49, 18.19], [1.46, 0.0, 18.21], [3.87, 4.88, 18.72], [3.9, 8.15, 18.74], [3.9, 1.61, 18.74], [0.0, 6.51, 19.67], [0.0, 3.25, 19.67], [0.0, 0.0, 19.67], [0.93, 1.61, 20.6], [0.93, 8.15, 20.6], [0.95, 4.88, 20.63], [3.37, 0.0, 21.13], [3.34, 6.49, 21.16], [3.34, 3.27, 21.16], [2.41, 1.63, 22.08], [2.41, 8.14, 22.08], [2.41, 4.88, 22.08], [1.49, 3.27, 23.01], [1.49, 6.49, 23.01], [1.46, 0.0, 23.04], [3.87, 4.88, 23.54], [3.9, 8.15, 23.57], [3.9, 1.61, 23.57], [0.0, 6.51, 24.5], [0.0, 3.25, 24.5], [0.0, 0.0, 24.5], [0.85, 1.62, 25.56], [0.85, 8.14, 25.56], [0.91, 4.88, 25.52], [3.36, 9.76, 25.96], [3.3, 6.51, 26.0], [3.3, 3.26, 26.0], [2.44, 1.62, 26.91], [2.44, 8.14, 26.91], [2.38, 4.88, 26.9], [1.65, 3.22, 28.15], [1.65, 6.54, 28.15], [1.58, 9.76, 27.97], [4.03, 4.88, 28.04], [3.93, 8.26, 28.49], [3.93, 1.51, 28.49], [4.69, 6.49, 29.23], [4.69, 3.27, 29.23], [0.21, 9.76, 29.33], [0.78, 1.43, 30.84], [0.8, 8.33, 30.83], [2.09, 4.87, 31.05], [2.05, 4.87, 45.29], [4.46, 7.31, 45.28], [2.05, 7.31, 42.47], [4.46, 4.87, 43.0], [2.05, 4.87, 40.1], [4.46, 7.31, 40.1], [2.05, 7.31, 37.59], [4.46, 4.87, 37.59], [2.1, 4.87, 35.12], [4.42, 7.42, 35.01], [2.16, 6.94, 31.83], [4.58, 4.87, 33.14], [2.05, 9.75, 45.29], [4.46, 2.42, 45.28], [2.05, 2.43, 42.47], [4.46, 9.75, 43.0], [2.05, 9.75, 40.1], [4.46, 2.43, 40.1], [2.05, 2.43, 37.59], [4.46, 9.75, 37.59], [2.01, 9.75, 34.86], [4.42, 2.32, 35.0], [2.16, 2.81, 31.82], [4.65, 9.75, 32.51]], "largest_force_eV_per_A": 0.022}, "notes_on_the_results": {"known_limit": "The crystals have begun to react or mix, which the values include, where atoms have lost at least half of their shortest bonds to their own crystal and are bonded to the other: 1 O of Bi₂MgO₆ (from Bi to La). Against measurements of liquid metals on crystals with a gap, this method's works of separation did worse than predicting no change. They are those of ideal, clean faces, and can be many times the measured ones, above all on diamond, SiC and nitrides.", "warnings": ["The Fermi level has reached r²SCAN's own conduction band, whose carriers hold it back, so the barriers are less sure. The edges are read just behind the relaxed atoms.", "A negative barrier's size isn't reliable, since the edges were corrected after the charge had settled, and the k-mesh misses the band's extremum. It means that there is little or no barrier, and that the other is about the gap.", "The interface has rearranged, moving an atom of O in Bi₂MgO₆ by 1.4 Å. The work includes that, and another search could end elsewhere."]}, "run_times": ["structure search with the learned potential PET-MAD and D3 (114 atoms): 411 s on 16 vCPUs (AMD EPYC).", "r²SCAN+rVV10 potentials and edges of a bulk crystal in our DFT code (18 atoms): 6 s on 16 vCPUs (AMD EPYC).", "HSE06 band edges of a bulk crystal in our DFT code (18 atoms): 12 s on 16 vCPUs (AMD EPYC).", "r²SCAN+rVV10 relaxation of a slab in our DFT code, 3 runs (24 to 114 atoms): 29 to 279 s each on 16 vCPUs (AMD EPYC, Intel Xeon).", "r²SCAN+rVV10 single point of a slab in our DFT code, 3 runs (24 to 114 atoms): 32 to 356 s each on 16 vCPUs (AMD EPYC)."]}